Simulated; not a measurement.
{"formula": "Sc2Se", "space_group": "Pnma", "property": "magnetic ground state among collinear orders", "method": {"name": "r²SCAN", "program": "dft", "known_error": "On metals with no moment on V to Ni or in an f shell in our tests, it told rightly whether a magnet has a net moment or is an antiferromagnet in 4 of 7, gave moments to 7 of 18 that have no magnetic order, and made weak magnets' moments several times too large. Its competing phases and elements may have used any of our builds. Put on one zero, their energies agreed within 0.13 meV per atom in nine of ten, but about one magnetic run in fifty ended in another state."}, "notes": ["The moments are spins alone, and a site's is that within a sphere whose radius is about 0.4 of its atom's shortest bond.", "A label such as Sc1 counts that element's sites, in the structure's order.", "The polarisation is averaged over about 0.1 eV."], "caution": "Some of these results are doubtful; see the notes after them.", "structure": {"cell": {"a": 19.612, "b": 3.682, "c": 10.243}, "sites": [["Sc", "4c", 0.0149, 0.25, 0.1134], ["Sc", "4c", 0.1112, 0.25, 0.8435], ["Sc", "4c", 0.1604, 0.25, 0.5409], ["Sc", "4c", 0.2632, 0.25, 0.2711], ["Sc", "4c", 0.3535, 0.25, 0.5846], ["Sc", "4c", 0.4673, 0.25, 0.8836], ["Se", "4c", 0.1241, 0.25, 0.2864], ["Se", "4c", 0.2388, 0.25, 0.9833], ["Se", "4c", 0.4299, 0.25, 0.1456]], "relaxed_in": "r²SCAN", "starting_structure": "a guess, made by putting other elements into another crystal's structure, and relaxing or resizing it with learned potentials"}, "values": {"magnetic_order": "ferromagnetic", "kind_of_order_is_decided_in_this_method": false, "net_moment_μB_per_formula_unit": 0.42, "magnetisation_T": 0.08, "site_moments_μB": {"Sc1": 0.22, "Sc2": 0.1, "Sc3": 0.14, "Sc4": 0.13, "Sc5": 0.06, "Sc6": 0.05}, "spin_polarisation_at_fermi_level_percent": 1, "list_of_orders": [{"order": "parallel spins", "energy_meV_per_magnetic_atom": 0}, {"order": "spins opposed in none of the Sc1–Sc1 pairs at 8.15 Å and half at 10.20 Å", "energy_meV_per_magnetic_atom": 1.6}, {"order": "spins opposed in none of the Sc1–Sc1 pairs at 8.15 Å and all at 10.20 Å", "energy_meV_per_magnetic_atom": 3.9}, {"order": "spins opposed in all of the Sc1–Sc1 pairs at 8.15 Å and half at 10.20 Å", "energy_meV_per_magnetic_atom": 4.1}]}, "ground_state": {"method": "r²SCAN", "program": "dft", "energy_above_hull_meV_per_atom": 25}, "notes_on_the_results": {"notes": ["By their coarse meshes of k-points, the list's energies can be several meV off.", "The magnetic order is undecided, since the lowest states are too close to rank with confidence. One of them has opposed spins and no net moment, and the values are for another. The pairs that Se bridges at over 140° are Sc–Se–Sc at 5.23 Å (145°). DFT often gives a metal weak moments that the real one lacks, so this one's may not be real.", "This is the lowest state found from 14 collinear starts. The list's distances and energies, per magnetic atom, are from rougher runs with fewer k-points, on the structure relaxed from parallel spins. With the full k-points, and relaxed only where that promised a gain, the best other state lies 1.6 meV per magnetic atom higher. The list leaves out the state without moments, which lies at +7.0. The atoms that count as magnetic here are half of the Sc."]}}